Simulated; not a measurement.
{"formula": "LaZnIn3", "space_group": "I-4m2", "property": "plasma frequency and Fermi velocity", "method": {"name": "r²SCAN", "program": "The DFT code and BoltzTraP2 26.3.1", "known_error": "In our tests on 28 metals, its plasma frequencies missed the measured ones by 13% in the median and were mostly too high, most of all in the magnets Fe and FeSn, at 1.7 and 2.6 times the measured."}, "notes": ["BoltzTraP2 interpolated the bands from 2616 irreducible k-points. The sums over the Fermi surface are at 300 K, without spin–orbit coupling. The plasma frequency is Drude's, unscreened. All electrons are taken to have one mean free path λ, which isn't calculated. Correlations that make electrons heavier are left out."], "values": {"plasma_frequency_eV": 3.52, "rms_fermi_velocity_1e5_m_per_s": 6.64, "resistivity_times_mean_free_path_1e-16_ohm_m2": 28.3, "lowest_plasma_frequency_eV": 2.76, "highest_plasma_frequency_eV": 3.84, "resistivity_times_mean_free_path_along_best_axis_1e-16_ohm_m2": 25.1, "resistivity_times_mean_free_path_along_worst_axis_1e-16_ohm_m2": 37.8}, "structure": {"cell": {"a": 4.661, "c": 11.706}, "sites": [["La", "2a", 0, 0, 0], ["Zn", "2c", 0, 0.5, 0.25], ["In", "2d", 0, 0.5, 0.75], ["In", "4e", 0, 0, 0.3833]], "relaxed_in": "r²SCAN", "starting_structure": "a guess, made by putting other elements into a known structure and scaling its cell"}, "ground_state": {"method": "r²SCAN", "program": "dft", "energy_above_hull_meV_per_atom": 102, "magnetic_order": "none"}, "notes_on_the_results": {"notes": ["The plasma frequency is 3.84 eV in the ab plane and 2.76 along c, with a root mean square of 3.52. On their own k-mesh, these sums have 0.27 states per eV and atom at the Fermi level.", "The resistivity times λ is 25.1 × 10⁻¹⁶ Ω m² in the ab plane and 37.8 along c, with a harmonic mean of 28.3."]}, "run_times": {"this_property": ["r²SCAN single point with band energies, 6 runs (5 atoms, 400 k-points): from 10 s (bands at 65 k-points) to 82 s (bands at 320 k-points) on 4 vCPUs (Intel Xeon), summing to 4.6 min.", "r²SCAN single point with band energies, 3 runs (5 atoms, 400 k-points): from 8 s (bands at 387 k-points) to 32 s (bands at 2,616 k-points) on 16 vCPUs, summing to 71 s.", "BoltzTraP2, band interpolation and Boltzmann transport, 5 runs (5 atoms, 4 bands): from 5 s (65 irreducible k-points) to 49 s (2,616 irreducible k-points) on 4 vCPUs (AMD EPYC), summing to 79 s.", "Together these used 42 vCPU-minutes."]}}